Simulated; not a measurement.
{"film": "amorphous In–Ga–Zn oxide (In:Ga:Zn = 5:1:3)", "defect": "one H in an oxygen vacancy", "series": "Single H atoms in oxygen vacancies in amorphous In–Ga–Zn oxide (In:Ga:Zn = 5:1:3), from site to site", "method": "Plane-wave PAW DFT in our DFT code, at the one k-point (¼, ¼, ¼) and at the film's own fixed lattice. r²SCAN found the structures, with the middle of a smooth cutoff at 330 eV in the searches and then at 540 eV. HSE06, DD-PBE0 and HISS are single points at those structures, at 510 eV. DD-PBE0 has 1/ε∞ = 0.255 of exact exchange, by the film's calculated ε∞, and HISS is a double range-separated hybrid. An even number of electrons was relaxed without spin, and then tested for a lower magnetic state in r²SCAN, but in the hybrids only at saddles with a narrow gap. \"HSE06, relaxed\" is no single point, but has each structure converged again in HSE06. At each charge DFT relaxed starting structures about the site, and for a full shell that stayed there a learned potential proposed more. The lowest form at the site was taken, which needn't be the lowest in the cell. Where hops were searched, it then settled, step by step, into any lower minimum that it reaches with its electrons kept, either over less than 0.2 eV or, if that minimum is no hop away, by a way no higher than its lowest hop. Values are for the settled form unless they say otherwise. Only forms with the H on metal were searched, and a hydroxyl beside trapped electrons may lie lower. Further electrons count as the defect's if a metal within 4.2 Å of the H has a good share of them, so their trap may be a new bond beside it. Some starts at −1 moved metals or an O by 1 to 3 Å to make room for one, and how fast such a form arises is unknown. The learned potential followed up only the first round of those starts, and only where that gave a new or lower form. A hop moves an O or H by over 1.5 Å to another site, or changes what an H is bonded to. It keeps any trapped electrons at every minimum and saddle on its way, and in r²SCAN has a barrier back of at least 0.15 eV. Its barrier is r²SCAN's highest saddle over the start, with no zero-point energy or correction for images. Where it has several, those within 0.1 eV of that one were tested too, and some lower ones, as where its prefactor is large. Its rate adds the waiting time over any of them that lengthens the wait by a quarter or more in some method. An untested one may still be the slowest. A rate is along that one way, and counts no time in any minimum but the start. A hop's end may fall further. A single hop may be undone, so these aren't the activation energies of diffusion. Climbing-image nudged elastic bands (NEBs) ran towards the likeliest neighbouring minima. A saddle was sought at each hump, and any that converged was relaxed down both sides, until saddles, or NEBs with no hump, joined the two ends, or a few rounds had run. The lowest hops found are given, with each sort of end in turn. Rates are from harmonic transition-state theory with quantum modes and no thermal expansion, times Skodje and Truhlar's tunnelling factor for a parabolic barrier. A prefactor is one saddle's rate divided by exp(−barrier/kT), so it includes the zero-point energy, which the barrier leaves out. Every method's rate has r²SCAN's prefactor, in which any other mode within 15 cm⁻¹ of zero counts as 15. The modes are the whole cell's, at the lower cutoff. Structures and charges are r²SCAN's. In, Ga and Zn count as bonded to O within 2.65, 2.35 and 2.5 Å, and to H within 2.45, 2.2 and 2.25. A bond to O is broken or made if it passes that by 0.15 Å on both sides. Coordinates are in Å from the O, the vacant site, the H or the middle of two H.", "film's_making": "The film is modelled by 6 cubic, periodic and stoichiometric cells of 168 atoms, with no surface and no hydrogen of their own. A learned potential cooled each from a melt, at 10 K/ps from 1,900 to 700 K, at no pressure. 2 more of this film's cells were dropped for beginning to crystallise. r²SCAN relaxed the cells to zero pressure, though a cube keeps a shear stress of about 1 GPa, and aged them: it put a vacancy (neutral, and +2) or a proton at each O, or a hydride beside each metal atom, relaxed, undid that and relaxed again, and kept any form that was over 0.04 eV lower with no O–O or metal–metal bond. A wider search can still find lower ones. A sputtered or ALD film isn't made so, and its structure may differ.", "known_errors": "At 34 sites r²SCAN's search was repeated with twice the effort and another seed. Of their 50 lowest barriers, 37 stayed within 0.05 eV. The rest moved by a median of 24%, and three several-fold, mostly as the defect began in another form. At the full cutoff and with opposite finite differences, 12 hops' r²SCAN prefactors moved by 0.08 of a decade (root mean square; 20%), but the harmonic approximation itself wasn't tested. Converged again in cells eight times as large, in r²SCAN at the lower cutoff, 61 barriers moved by 0.10 eV (root mean square; 12% of their mean), and most where the defect rearranges the film widely. Nine more had saddles whose filled level lay over r²SCAN's conduction edge or within 0.3 eV of it, and at least four of those ionised. Even with their electrons kept at the defect, the nine fell by 25% on average (17% in HSE06 at those structures), and two by over 75%. At the same structures, 31 r²SCAN barriers differed in VASP by 0.05 eV (root mean square; 6%). Against the RPA at the same structures, 36 barriers of defects with H were on average 12% lower in r²SCAN, and 7 to 8% in HSE06 and DD-PBE0, while HISS's scattered by 12%. For 24 of bare vacancies, the root mean square difference was 5% in HSE06 and DD-PBE0, 10% in r²SCAN and 14% in HISS.", "lab_check": "We found no measured barrier or rate that is known to be this defect's, so these values are unchecked. Models of films' anneals and transistors' drift that were built on like calculations have missed their tests against measurements.", "cell": {"atoms": "In40 Ga8 Zn24 O96", "side_Å": 12.97, "film's_density_g/cm³": 6.31}, "site": "cell 5, site 83 (InGaZn), an O that was chosen at random, apart from its cell's others", "charges": [{"charge": "+1", "start": {"vacant_O_site_in_the_perfect_film": {"its_metals_(and_how_many_O_each_has)": "Ga at 1.79 Å (4 O), Zn at 1.88 Å (4 O), In at 2.10 Å (6 O)", "Bader_charge_e": -1.32, "electron's_potential_energy_over_the_mean_at_O_eV": 0.53}, "hydrogen_is": "H on metal", "hydrogen": [{"nearest_O_Å": 2.555, "its_metals": "Ga at 1.65 Å (3 O), Zn at 1.74 Å (3 O)", "Bader_charge_e": -0.48}]}, "search": "36 relaxations at neighbouring places, 26 NEBs and 36 saddles", "hops": [{"hop": "from H on metal to a hydroxyl", "saddles_on_the_way": 1, "H_moves_Å": [2.43], "film's_change": {"furthest_move": "Zn by 0.53 Å", "move_over_0.5_Å": "1 Zn", "bonds_broken": "1 In–O and 2 Zn–O"}, "saddle": {"its_unstable_mode_moves_most": "H", "hydrogen": [{"nearest_O_Å": 1.499, "its_metals": "Ga at 1.78 Å (3 O), Zn at 1.89 Å (3 O)", "Bader_charge_e": -0.11}], "atoms_within_3.5_Å_of_the_moving_H_xyz": "H 0.00 0.00 0.00; O -0.38 0.55 -1.34; Ga -0.80 -1.44 0.67; Zn 0.22 0.86 1.67; O -2.43 -0.58 0.66; Zn 0.63 -1.14 -2.24; O -0.62 -2.32 -1.00; In -2.24 1.28 -0.47; O 2.21 -0.20 -1.43; O -1.05 2.27 1.05; In 1.39 1.68 -1.65; O 2.12 1.23 1.24; In 2.74 -0.74 0.51; O -0.66 -2.75 1.95", "imaginary_wavenumber_cm⁻¹": 1153}, "end": {"hydrogen_is": "a hydroxyl", "hydrogen": [{"nearest_O_Å": 0.978, "next_O_Å": 1.91, "between_those_O_Å": 2.86, "nearest_O's_metals": "In at 2.22 Å (6 O), In at 2.23 Å (5 O), Zn at 2.34 Å (5 O)", "Bader_charge_e": 0.57}], "trapped_electrons": {"of_the_highest_filled_level": "Ga with 3 O has 20% (and gains 0.73 e), Zn with 3 O has 18% (and gains 0.41 e)", "closest_of_those_metals": "Ga–Zn at 2.45 Å, against 3.22 in the perfect film"}}, "end_over_the_start_eV": {"r²SCAN": 0.0, "HSE06": -0.12, "DD-PBE0": -0.12, "HISS": -0.05, "HSE06, relaxed": -0.16}, "barrier_eV": {"r²SCAN": 1.15, "HSE06": 1.16, "DD-PBE0": 1.18, "HISS": 1.33, "HSE06, relaxed": 1.2}, "barrier's_range_across_methods": {"eV": 0.18, "percent_of_their_mean": 15}, "repeats": [{"method": "Exact exchange with RPA correlation in our DFT code, on r²SCAN's orbitals, with a screening cutoff of 200 eV and at the same k-point and structures. The program warns of so coarse a mesh, but in one InGaZnO₄ cell a 2×2×2 one moved a level and two barriers by under 0.01 eV (about 1% of a barrier).", "barrier_eV": 1.31}], "zero-point_change_eV": -0.05, "rates": {"100 °C": {"prefactor_THz": 130.0, "log10_of_the_rate_per_second": {"r²SCAN": -1.4, "HSE06": -1.6, "DD-PBE0": -1.8, "HISS": -3.8, "HSE06, relaxed": -2.1}, "range_in_decades": 2.4, "H's_rate_over_D's": 3.1}, "250 °C": {"prefactor_THz": 58.0, "log10_of_the_rate_per_second": {"r²SCAN": 2.7, "HSE06": 2.6, "DD-PBE0": 2.4, "HISS": 0.9, "HSE06, relaxed": 2.2}, "range_in_decades": 1.7, "H's_rate_over_D's": 2.0}, "400 °C": {"prefactor_THz": 42.0, "log10_of_the_rate_per_second": {"r²SCAN": 5.0, "HSE06": 4.9, "DD-PBE0": 4.8, "HISS": 3.7, "HSE06, relaxed": 4.7}, "range_in_decades": 1.3, "H's_rate_over_D's": 1.7}}}, {"hop": "from H on metal to a hydroxyl", "saddles_on_the_way": 1, "H_moves_Å": [1.69], "film's_change": {"furthest_move": "O by 0.62 Å", "move_over_0.5_Å": "1 O", "bonds_broken": "2 In–O and 1 Zn–O", "bonds_made": "1 Zn–O"}, "saddle": {"its_unstable_mode_moves_most": "H", "hydrogen": [{"nearest_O_Å": 1.405, "next_O_Å": 2.51, "between_those_O_Å": 2.79, "nearest_O's_metals": "Zn at 2.02 Å (5 O), In at 2.10 Å (5 O), In at 2.12 Å (5 O)", "its_metals": "Ga at 1.87 Å (3 O), Zn at 2.02 Å (3 O), In at 2.36 Å (5 O)", "Bader_charge_e": -0.01}], "atoms_within_3.5_Å_of_the_moving_H_xyz": "H 0.00 0.00 0.00; O 0.98 0.06 -1.01; Ga -1.39 -1.08 0.63; Zn -0.38 1.13 1.63; In 2.24 -0.47 0.58; O 1.54 1.47 1.33; Zn -0.22 -0.85 -2.35; O -1.33 -1.99 -1.04; O -1.23 1.02 -2.11; In 0.66 1.97 -1.86; O 1.66 -2.52 0.52; O -3.00 -0.20 0.59; O -1.60 2.53 0.93; Zn 0.32 -3.16 -0.86; In -2.80 1.62 -0.61; O -1.30 -2.43 1.89", "imaginary_wavenumber_cm⁻¹": 1243}, "end": {"hydrogen_is": "a hydroxyl", "hydrogen": [{"nearest_O_Å": 0.988, "next_O_Å": 2.28, "between_those_O_Å": 2.63, "nearest_O's_metals": "Zn at 2.14 Å (5 O), In at 2.17 Å (5 O), In at 2.18 Å (5 O)", "Bader_charge_e": 0.52}], "trapped_electrons": {"of_the_highest_filled_level": "Ga with 3 O has 18% (and gains 0.73 e), Zn with 3 O has 16% (and gains 0.40 e)", "closest_of_those_metals": "Ga–Zn at 2.47 Å, against 3.22 in the perfect film"}}, "end_over_the_start_eV": {"r²SCAN": 0.55, "HSE06": 0.61, "DD-PBE0": 0.62, "HISS": 0.88}, "barrier_eV": {"r²SCAN": 1.15, "HSE06": 1.3, "DD-PBE0": 1.32, "HISS": 1.62, "HSE06, relaxed": 1.33}, "barrier's_range_across_methods": {"eV": 0.47, "percent_of_their_mean": 35}, "zero-point_change_eV": -0.1, "rates": {"100 °C": {"prefactor_THz": 540.0, "log10_of_the_rate_per_second": {"r²SCAN": -0.9, "HSE06": -2.8, "DD-PBE0": -3.1, "HISS": -7.1, "HSE06, relaxed": -3.3}, "range_in_decades": 6.3, "H's_rate_over_D's": 3.8}, "250 °C": {"prefactor_THz": 150.0, "log10_of_the_rate_per_second": {"r²SCAN": 3.1, "HSE06": 1.7, "DD-PBE0": 1.5, "HISS": -1.4, "HSE06, relaxed": 1.3}, "range_in_decades": 4.5, "H's_rate_over_D's": 2.2}, "400 °C": {"prefactor_THz": 95.0, "log10_of_the_rate_per_second": {"r²SCAN": 5.3, "HSE06": 4.2, "DD-PBE0": 4.1, "HISS": 1.9, "HSE06, relaxed": 4.0}, "range_in_decades": 3.5, "H's_rate_over_D's": 1.8}}, "notes": ["At the end, relaxing in HSE06 led to another structure, with a move of 0.5 Å, so that has no value."]}, {"hop": "H moves among the metals", "saddles_on_the_way": 1, "H_moves_Å": [3.81], "film's_change": {"furthest_move": "O by 1.19 Å", "move_over_0.5_Å": "3 O and 1 In", "bonds_broken": "2 In–O, 1 Ga–O and 3 Zn–O", "bonds_made": "3 In–O and 1 Ga–O"}, "saddle": {"its_unstable_mode_moves_most": "H", "hydrogen": [{"nearest_O_Å": 2.158, "its_metals": "Zn at 1.63 Å (3 O), Zn at 1.64 Å (4 O), Zn at 2.10 Å (4 O)", "Bader_charge_e": -0.4}], "atoms_within_3.5_Å_of_the_moving_H_xyz": "H 0.00 0.00 0.00; Zn -1.07 -0.05 -1.23; Zn 1.58 -0.43 0.00; Zn -0.63 0.10 2.00; O -2.09 -0.08 0.53; O 1.04 -1.03 1.90; O 1.87 1.47 -0.52; O 0.46 -0.06 -2.49; Zn 0.09 2.81 0.13; O -0.49 2.09 1.90; O 1.78 -2.39 -0.72; Ga 1.36 1.85 -2.30; Zn 1.12 -2.84 1.13; O -2.51 0.88 -2.12", "imaginary_wavenumber_cm⁻¹": 285}, "end": {"hydrogen_is": "H on metal", "hydrogen": [{"nearest_O_Å": 2.42, "its_metals": "Zn at 1.66 Å (4 O), Zn at 1.80 Å (3 O)", "Bader_charge_e": -0.47}]}, "end_over_the_start_eV": {"r²SCAN": 1.62, "HSE06": 1.59, "DD-PBE0": 1.59, "HISS": 1.52}, "barrier_eV": {"r²SCAN": 2.22, "HSE06": 2.34, "DD-PBE0": 2.35, "HISS": 2.53, "HSE06, relaxed": 2.36}, "barrier's_range_across_methods": {"eV": 0.31, "percent_of_their_mean": 13}, "zero-point_change_eV": -0.04, "rates": {"100 °C": {"prefactor_THz": 500.0, "log10_of_the_rate_per_second": {"r²SCAN": -15.3, "HSE06": -16.8, "DD-PBE0": -17.0, "HISS": -19.5, "HSE06, relaxed": -17.2}, "range_in_decades": 4.2, "H's_rate_over_D's": 1.2}, "250 °C": {"prefactor_THz": 500.0, "log10_of_the_rate_per_second": {"r²SCAN": -6.7, "HSE06": -7.8, "DD-PBE0": -7.9, "HISS": -9.7, "HSE06, relaxed": -8.1}, "range_in_decades": 3.0, "H's_rate_over_D's": 1.2}, "400 °C": {"prefactor_THz": 500.0, "log10_of_the_rate_per_second": {"r²SCAN": -1.9, "HSE06": -2.8, "DD-PBE0": -2.9, "HISS": -4.3, "HSE06, relaxed": -3.0}, "range_in_decades": 2.3, "H's_rate_over_D's": 1.2}}, "notes": ["At the end, relaxing in HSE06 led to another structure, with a move of 1.6 Å, so that has no value."]}]}], "note_on_the_runs": "A run of rough relaxations has up to four, with the time of all and the steps of the longest.", "run_times": ["rough r²SCAN relaxations of a search, in our DFT code, 9 runs (168 atoms): 261 to 563 s each on 8 vCPUs (AMD EPYC).", "rough r²SCAN bands, with their saddles and descents, in our DFT code, 26 runs (168 atoms): 392 to 2,179 s each on 8 vCPUs (AMD EPYC, Intel Xeon).", "r²SCAN saddle search and single point, in our DFT code, 3 runs (168 atoms): 282 to 336 s each on 8 vCPUs (AMD EPYC).", "single points in HSE06, DD-PBE0, HISS, with the search for lower states, in our DFT code, 6 runs (168 atoms): 38 to 120 s each on one H200.", "HSE06 saddle search and single point, in our DFT code, 3 runs (168 atoms): 28 to 34 s each on one H200.", "r²SCAN relaxation and single point, in our DFT code, 3 runs (168 atoms): 226 to 250 s each on 8 vCPUs (AMD EPYC).", "HSE06 relaxation and single point, in our DFT code, 3 runs (168 atoms): 27 to 30 s each on one H200.", "the whole cell's rough r²SCAN force constants, by finite differences, in our DFT code, 4 runs (168 atoms): 176 to 231 s each on one H200.", "single point with r²SCAN, then the RPA, in our DFT code, 2 runs (168 atoms): 90 to 98 s each on one H200."]}